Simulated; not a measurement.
{"formula": "K2TcO4", "space_group": "C2/m", "property": "effective masses", "method": {"name": "r²SCAN without spin–orbit coupling or phonons, as the bare bands' conductivity masses, averaged over each edge's carriers at 300 K", "program": "The DFT code and BoltzTraP2 26.3.1"}, "notes": ["A carrier's mass is the harmonic mean over directions.", "The distance to the next band is the least at one k-point, among the states within 0.1 eV of the edge.", "The masses are averaged over magnetic domains.", "The moments are held in their order, which a real crystal may have lost at 300 K. Another order, even of nearly the same energy, can halve or double a heavy mass.", "Values are capped at 50 mₑ. A heavier mass is only rough, and the interpolation's noise can make it far too light.", "The remaining notes are on the crystal's structure and ground state.", "r²SCAN can choose the wrong magnetic order, or give one to a crystal that really has none."], "caution": "Some of these results are doubtful; see the notes after them.", "structure": {"cell": {"a": 12.445, "b": 6.06, "c": 7.441, "beta": 116.22}, "sites": [["K", "4i", 0.0129, 0, 0.2357], ["K", "4i", 0.3445, 0, 0.2478], ["Tc", "4i", 0.3225, 0, 0.7713], ["O", "4i", 0.1647, 0, 0.6319], ["O", "4i", 0.4149, 0, 0.6468], ["O", "8j", 0.1444, 0.2538, 0.0869]], "relaxed_in": "r²SCAN", "starting_structure": "a guess, made by putting other elements into another crystal's structure, and relaxing or resizing it with learned potentials"}, "values": {"electron_mass_mₑ": 27, "electron_masses_by_direction_mₑ": {"at 11° from the normal to the ab plane": 23, "along b": 27, "at 11° from a": 34}, "electron_density_of_states_mass_mₑ": 15, "effective_density_of_conduction_states_at_300_K_per_cm3": 1.4e+21, "distance_to_the_next_conduction_band_of_its_spin_eV": 0.0, "hole_mass_mₑ": 31, "hole_masses_by_direction_mₑ": {"along a": 14, "along b": 48, "normal to the ab plane": "over 50"}, "hole_density_of_states_mass_mₑ": 17, "effective_density_of_valence_states_at_300_K_per_cm3": 1.7e+21, "distance_to_the_next_valence_band_of_its_spin_eV": 0.02}, "ground_state": {"method": "r²SCAN", "program": "dft", "energy_above_hull_meV_per_atom": 0, "magnetic_order": "antiferromagnetic"}, "notes_on_the_results": {"notes": ["Holes: 13.5 mₑ along a, 48.4 along b and 440 normal to the ab plane, with a harmonic mean of 30.9. Their density-of-states mass, with all bands and valleys, is 16.8 mₑ. At the edge's own wavevector, the next band of its spin lies 0.06 eV lower. Among the states within 0.1 eV of the edge, that vertical distance falls to about 0.02 eV.", "The gap of these bands, 0.54 eV, is well under HSE06's, 1.96, but HSE06 can overstate the gaps of such compounds, so either may be the nearer.", "The real crystal may be a metal, without these band edges.", "The magnetic cell is twice as large as the crystal's primitive cell. That folds the bands, so the next band can be the same one, brought from another wavevector.", "The remaining notes are on the crystal's structure and ground state.", "Without a U, the gap in r²SCAN of a compound with moments on an open d shell can be several times too narrow."], "on_the_method": {"known_error": "We have no test on magnets or on bands as narrow as its electrons' and holes', whose masses depend strongly on the functional, and whose real carriers often hop as small polarons."}}, "run_times": {"this_property": ["r²SCAN single point with band energies, 4 runs (28 atoms, 108 k-points, spin-polarised): from 65 s (bands at 320 k-points) to 2.6 min (bands at 136 k-points) on 16 vCPUs, summing to 6.2 min.", "BoltzTraP2, band interpolation and Boltzmann transport (28 atoms, 12 bands, 158 irreducible k-points): 4 s on 4 vCPUs (AMD EPYC).", "Together these used 1.7 vCPU-hours."]}}